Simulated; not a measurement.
{"subject": "Segregation of S to the Σ13 (320)[001] symmetric tilt boundary of Cu (fcc)", "series": ["Guests at the Σ13 (320)[001] symmetric tilt boundary of Cu (fcc), in which the guest changes", "S at the grain boundaries of Cu (fcc), in which the boundary changes", "S at the Σ13 (320)[001] symmetric tilt boundary of fcc metals, in which the host changes"], "method": "Plane-wave PAW r²SCAN, at a cutoff of 450 eV, with no spin–orbit coupling, zero-point energy or entropy. The periodic cell has 150 sites and one guest for every 0.69 nm² of the boundary, 8.4 Å from its images. Its size is fixed, and its second boundary, whose atoms are held, is 12.6 Å away. The learned potential PET-MAD proposed forms at the boundary from 58 starts. r²SCAN relaxed 7 of those forms, mostly the likeliest to be lowest. The perfect crystal, in a cell of 108 sites, was searched likewise. The starts had the guest both on sites and in holes, and an atom that it replaces goes to the perfect crystal. A guest beside a vacancy wasn't tried, and a large one may lie lower there. Relaxations ran to 0.015 eV/Å, looser than the program's default, on 6 k-points with a Gaussian smearing of 0.25 eV. Each energy is a single point on 35 k-points, at a smearing of 0.15 eV, with a search for lower electronic states, extrapolated to no smearing. In those the program solves a few k-points and interpolates to the rest, which isn't its default, and the search's trials take a coarser mesh. The other cells' meshes are about as dense. The other methods are such single points on r²SCAN's lowest structures, scaled to their own volume of Cu: PBEsol (360 eV, lengths × 0.9964) and RPBE (360 eV, lengths × 1.0269). Neighbours are an element's atoms up to 1.25 times as far as its nearest. A segregation energy is a form's energy less that of the guest's lowest form in the perfect crystal, so a negative one means that the boundary binds it. Whether the guest would dissolve or precipitate isn't tested.", "known_errors": "In our tests on 14 cases in metals, twice the area moved the lowest segregation energy by 0.04 eV on average (6% of the mean size, and at most 0.20 eV), and the change in the work of separation by 0.05 eV on average (5% of the mean size, and at most 0.39 eV). Harder searches on other potentials found a form over 0.05 eV lower, in the bulk or at the boundary, in none of 40 random cases, and on the faces in 1 of 40.", "lab_check": "This sort missed its lab check, of segregation energies in metals. Differences between guests' enthalpies in one metal were off by 0.43 eV, or 139% of their measured size. The median of three of our higher-energy boundaries stood for a polycrystal. Ours is the lowest site's energy at 0 K, while a measurement is made hot, and averages over many sites.", "clean_boundary": {"method": "r²SCAN", "crystal": "fcc", "sigma": 13, "disorientation_deg": 22.62, "energy_J_m2": 0.842, "excess_volume_A": 0.23, "work_of_separation_J_m2": 3.01, "roomiest_hole_radius_A": 1.97, "roomiest_hole_radius_in_the_bulk_A": 1.79, "repeat_in_coincidence_cells": 1, "found_by": "A search of 3,648 trials on interatomic potentials, ranked by the learned PET-MAD, varied the grains' slide, the boundary's number of atoms and its repeat, at the crystal's composition. r²SCAN relaxed the lowest candidates, and this is the lowest of those that ended soundly, or the simplest that ties with it. Another form lies within 3% of its energy."}, "in_the_perfect_crystal": [{"form": "in place of Cu", "r²SCAN": {"site_without_the_guest": {"neighbours": "12 Cu at a mean 2.53 Å", "Voronoi_volume_A3": 11.4}, "guest_to_neighbours_A": {"Cu": [2.55, 2.55, 2.55, 2.56, 2.56, 2.56, 2.56, 2.56, 2.57, 2.57, 2.57, 2.57]}, "guest_Voronoi_volume_A3": 11.9, "largest_move_of_the_host_A": 0.04, "guest_Bader_charge_e": -0.75}}, {"form": "interstitial", "r²SCAN": {"nearest_site_of_the_clean_cell_A": 1.5, "guest_to_neighbours_A": {"Cu": [2.08, 2.12, 2.13, 2.14, 2.16, 2.23]}, "guest_Voronoi_volume_A3": 9.6, "largest_move_of_the_host_A": 0.58, "guest_Bader_charge_e": -0.8, "above_the_lowest_eV": 1.96}}], "at_the_boundary": [{"form": "in place of Cu, 1.1 Å from the plane (the tightest site)", "such_places_per_nm2": 8.68, "r²SCAN": {"site_without_the_guest": {"neighbours": "10 Cu at a mean 2.46 Å", "Voronoi_volume_A3": 11.3}, "guest_to_neighbours_A": {"Cu": [2.23, 2.33, 2.38, 2.38, 2.42, 2.42, 2.45, 2.51, 2.52]}, "guest_Voronoi_volume_A3": 11.1, "largest_move_of_the_host_A": 0.17, "guest_Bader_charge_e": -0.8, "segregation_energy_eV": -0.88}}, {"form": "in place of Cu, 0.8 Å from the plane", "such_places_per_nm2": 8.68, "r²SCAN": {"site_without_the_guest": {"neighbours": "11 Cu at a mean 2.56 Å", "Voronoi_volume_A3": 12.5}, "guest_off_that_site_A": 1.01, "guest_to_neighbours_A": {"Cu": [2.3, 2.3, 2.3, 2.38, 2.39, 2.52]}, "guest_Voronoi_volume_A3": 12.9, "largest_move_of_the_host_A": 0.24, "guest_Bader_charge_e": -0.75, "segregation_energy_eV": -0.64}}, {"form": "in place of Cu, 3.4 Å from the plane", "such_places_per_nm2": 8.68, "r²SCAN": {"site_without_the_guest": {"neighbours": "12 Cu at a mean 2.52 Å", "Voronoi_volume_A3": 11.3}, "guest_to_neighbours_A": {"Cu": [2.22, 2.31, 2.31, 2.36, 2.42, 2.49, 2.49]}, "guest_Voronoi_volume_A3": 11.9, "largest_move_of_the_host_A": 0.99, "guest_Bader_charge_e": -0.77, "segregation_energy_eV": -0.58}}, {"form": "interstitial, on the plane", "such_places_per_nm2": 4.34, "r²SCAN": {"nearest_site_of_the_clean_cell_A": 1.8, "guest_to_neighbours_A": {"Cu": [2.2, 2.2, 2.26, 2.26, 2.33, 2.33]}, "guest_Voronoi_volume_A3": 11.3, "largest_move_of_the_host_A": 0.45, "guest_Bader_charge_e": -0.79, "segregation_energy_eV": -0.57}}, {"form": "interstitial, on the plane", "such_places_per_nm2": 4.34, "r²SCAN": {"nearest_site_of_the_clean_cell_A": 1.85, "guest_to_neighbours_A": {"Cu": [2.19, 2.19, 2.36, 2.36, 2.37, 2.37, 2.42, 2.46, 2.46]}, "guest_Voronoi_volume_A3": 10.4, "largest_move_of_the_host_A": 0.37, "guest_Bader_charge_e": -0.82, "segregation_energy_eV": -0.55}}, {"form": "in place of Cu, on the plane (the roomiest site)", "such_places_per_nm2": 4.34, "r²SCAN": {"site_without_the_guest": {"neighbours": "13 Cu at a mean 2.68 Å", "Voronoi_volume_A3": 13.4}, "guest_off_that_site_A": 0.64, "guest_to_neighbours_A": {"Cu": [2.34, 2.34, 2.52, 2.52, 2.53, 2.53]}, "guest_Voronoi_volume_A3": 14.4, "largest_move_of_the_host_A": 0.13, "guest_Bader_charge_e": -0.71, "segregation_energy_eV": -0.37}}], "lowest_form": {"segregation_energy_eV": {"r²SCAN": -0.88, "PBEsol": -0.84, "RPBE": -0.74}, "agreement": "The methods agree on the sign. In r²SCAN, PBEsol and RPBE the boundary binds the guest. They span 0.14 eV, or 16% of the largest."}, "cohesion": {"method": "The cell is parted at the weakest cut that was found for the clean boundary (others may be as weak) by 13 Å of vacuum, with a dipole correction, and relaxed. The change in the work of separation is the guest's energy on the faces less that in its lowest form at the boundary (Rice and Wang's measure), so a positive one strengthens it and a negative one embrittles it. This is ideal brittle parting, with no plasticity, and it matters only as far as the guest gathers there. r²SCAN relaxed 5 of the potential's forms on the faces.", "lab_check": "This sort passed its lab check, of the sign of a guest's effect on cohesion in metals. Most of those measurements are loose, and the size of the change is unchecked.", "with_the_guest_in_its_lowest_form_on_or_just_under_either_face": {"form": "added, 0.9 Å beyond the outermost plane of a face", "r²SCAN": {"guest_to_neighbours_A": {"Cu": [2.33, 2.33, 2.39, 2.39, 2.39]}, "largest_move_of_the_host_A": 0.17, "guest_Bader_charge_e": -0.77, "change_in_work_function_eV": 0.29, "segregation_energy_eV": -2.68}, "change_in_work_of_separation_eV_per_guest": {"r²SCAN": -1.81, "PBEsol": -1.62, "RPBE": -1.57}, "at_this_coverage": {"r²SCAN": {"J_m2": -0.42, "percent_of_the_clean_work": -13.9}}, "agreement": "The methods agree on the sign. In r²SCAN, PBEsol and RPBE it lowers the work of separation of the boundary. They span 0.24 eV, or 13% of the largest."}, "with_the_guest_left_where_that_cut_finds_it": {"form": "1.1 Å beyond the outermost plane of a face, with one Cu site left empty on the other face", "r²SCAN": {"site_without_the_guest": {"neighbours": "6 Cu at a mean 2.46 Å"}, "guest_to_neighbours_A": {"Cu": [2.19, 2.19, 2.26]}, "largest_move_of_the_host_A": 0.13, "guest_Bader_charge_e": -0.71, "change_in_work_function_eV": 0.51, "segregation_energy_eV": -2.5}, "change_in_work_of_separation_eV_per_guest": {"r²SCAN": -1.62, "PBEsol": -1.4, "RPBE": -1.5}, "at_this_coverage": {"r²SCAN": {"J_m2": -0.38, "percent_of_the_clean_work": -12.5}}, "agreement": "The methods agree on the sign. In r²SCAN, PBEsol and RPBE it lowers the work of this parting, which isn't the easiest. They span 0.22 eV, or 14% of the largest."}}, "structure": {"about": "The lowest form at the boundary, relaxed in r²SCAN, in Å, from the guest outwards. The boundary is normal to z.", "cell": [[5.363, 6.446, 0.0], [-5.363, 6.446, 0.0], [0.0, 0.0, 25.242]], "atoms": "S 0.00 0.00 0.00; Cu 0.00 0.23 2.21; Cu 0.00 0.64 -2.24; Cu -1.80 -0.92 -1.26; Cu 1.80 -0.92 -1.26; Cu -1.71 1.64 -0.47; Cu 1.72 1.64 -0.47; Cu 0.00 -2.45 -0.06; Cu -1.82 -1.25 1.21; Cu 1.82 -1.25 1.21; Cu 0.00 2.74 1.29; Cu 0.00 -1.94 -2.64; Cu 0.00 -2.37 2.50; Cu 0.00 3.11 -1.55; Cu -3.57 0.16 0.06; Cu 3.58 0.16 0.06; Cu -1.78 1.69 2.95; Cu 1.79 1.70 2.96; Cu -1.77 -0.39 -3.70; Cu 1.78 -0.39 -3.70; Cu -1.76 -0.84 3.64; Cu 1.76 -0.83 3.64; Cu -1.78 2.10 -3.08; Cu 1.78 2.10 -3.08; Cu -1.83 -3.42 -1.49; Cu 1.83 -3.42 -1.49; Cu -3.55 0.19 2.33; Cu -3.55 0.63 -2.25; Cu 3.56 0.63 -2.25; Cu 3.56 0.19 2.33; Cu -1.75 4.08 -0.07; Cu 1.76 4.08 -0.07; Cu -1.81 -3.87 1.21; Cu 1.81 -3.87 1.21; Cu 0.00 0.68 4.57; Cu 0.00 1.12 -4.65; Cu -3.57 -1.88 -2.63; Cu 3.57 -1.88 -2.63; Cu 0.00 -4.81 -0.55; Cu 0.00 3.13 3.93; Cu -1.79 4.12 2.50; Cu 1.79 4.12 2.50; Cu -1.79 -2.88 -4.06; Cu 1.80 -2.89 -4.06; Cu 0.00 -1.38 -5.12; Cu 0.00 -4.36 -3.08; Cu 0.00 -1.85 5.03; Cu 0.00 3.58 -4.07; Cu 0.00 5.32 1.21; Cu 1.79 -3.34 3.93; Cu -1.78 -3.34 3.93; Cu 0.00 -4.78 2.94; Cu 0.00 5.59 -1.26; Cu -3.56 0.68 4.64; Cu 3.57 0.68 4.64; Cu -3.57 1.12 -4.66; Cu 3.57 1.12 -4.66; Cu -1.78 2.15 5.49; Cu 1.78 2.15 5.49; Cu -1.78 -0.33 6.08; Cu 1.78 -0.33 6.08; Cu -1.78 2.59 -5.56; Cu -3.57 -1.37 -5.12; Cu 1.79 2.59 -5.56; Cu 3.58 -1.37 -5.12; Cu -1.78 0.13 -6.17; Cu 1.79 0.13 -6.17; Cu -3.56 -1.84 5.02; Cu 3.57 -1.84 5.02; Cu 0.00 5.62 3.66; Cu 0.00 -3.86 -5.56; Cu 0.00 -4.30 5.49; Cu 0.00 6.07 -3.70; Cu 0.00 1.15 7.03; Cu -1.79 -2.36 -6.54; Cu 1.79 -2.36 -6.54; Cu -1.79 -2.83 6.47; Cu 1.79 -2.83 6.47; Cu 0.00 1.60 -7.13; Cu 0.00 3.62 6.47; Cu 0.00 -1.33 7.51; Cu 0.00 -0.84 -7.61; Cu 0.00 4.09 -6.55; Cu -3.57 1.16 7.06; Cu 3.57 1.16 7.06; Cu -3.57 1.61 -7.14; Cu 3.58 1.61 -7.14; Cu -3.57 -1.33 7.51; Cu 3.58 -1.33 7.51; Cu -3.57 -0.84 -7.61; Cu 3.58 -0.84 -7.61; Cu -1.78 2.62 7.96; Cu 1.79 2.62 7.96; Cu 0.00 6.12 6.09; Cu 0.00 -3.37 -7.98; Cu -1.78 3.08 -7.98; Cu 1.79 3.08 -7.98; Cu -1.78 0.16 8.56; Cu 1.79 0.16 8.56; Cu 0.00 -6.31 -6.17; Cu 0.00 -3.83 7.96; Cu -1.78 0.66 -8.71; Cu 1.79 0.66 -8.71; Cu -1.78 -1.84 -8.97; Cu 1.79 -1.84 -8.97; Cu -1.78 -2.34 8.94; Cu 1.79 -2.34 8.94; Cu 0.00 1.63 9.53; Cu 0.00 4.11 8.94; Cu 0.00 2.09 -9.69; Cu 0.00 -0.83 10.01; Cu 0.00 4.60 -8.97; Cu 0.00 -0.34 -10.15; Cu -3.57 1.63 9.54; Cu 3.58 1.63 9.54; Cu 0.00 -5.79 -8.71; Cu -3.57 2.09 -9.69; Cu 3.58 2.09 -9.69; Cu 0.00 -6.28 8.56; Cu -3.57 -0.82 10.01; Cu 3.58 -0.82 10.01; Cu 0.00 -2.86 -10.29; Cu -3.57 -0.34 -10.15; Cu 3.58 -0.34 -10.15; Cu 0.00 -3.36 10.38; Cu -1.78 3.09 10.38; Cu 1.79 3.09 10.38; Cu -1.79 3.58 -10.29; Cu 1.79 3.58 -10.29; Cu -1.78 0.67 11.10; Cu 1.79 0.66 11.10; Cu -1.79 1.16 -11.42; Cu 1.79 1.16 -11.42; Cu -1.79 -1.84 11.37; Cu 1.79 -1.83 11.37; Cu -1.79 -1.52 -11.42; Cu 1.79 -1.52 -11.42; Cu 0.00 2.09 12.08; Cu 0.00 4.61 11.37; Cu 0.00 4.93 -11.42; Cu 0.00 -5.78 11.10; Cu 0.00 -0.34 12.55; Cu 0.00 -5.29 -11.42; Cu -3.57 2.09 12.08; Cu 3.58 2.09 12.08; Cu 0.00 -2.86 -12.56; Cu -3.57 -0.34 12.55; Cu 3.58 -0.34 12.55; Cu -1.79 3.58 -12.56; Cu 1.79 3.58 -12.56"}, "run_times": ["relaxations with the learned potential PET-MAD, which propose the guest's sites, 3 runs (108 to 150 atoms): 130 to 366 s each on 16 vCPUs (AMD EPYC).", "r²SCAN relaxation, 4 runs (108 to 109 atoms): 79 to 245 s each on 8 vCPUs (AMD EPYC).", "r²SCAN single point, with a search for lower electronic states, in the DFT code, 12 runs (108 to 151 atoms): 354 to 4,588 s each on 16 vCPUs (AMD EPYC, Intel Xeon).", "r²SCAN single point, with a search for lower electronic states, in the DFT code, 2 runs (108 to 109 atoms): 29 to 35 s each on one H200.", "PBEsol stresses of the perfect crystal, for its lattice, in the DFT code (1 atoms): 4 s on 16 vCPUs (AMD EPYC).", "PBEsol single point, with a search for lower electronic states, in the DFT code, 2 runs (108 atoms): 319 to 324 s each on 8 vCPUs (AMD EPYC).", "RPBE stresses of the perfect crystal, for its lattice, in the DFT code (1 atoms): 5 s on 16 vCPUs (AMD EPYC).", "RPBE single point, with a search for lower electronic states, in the DFT code, 2 runs (108 atoms): 350 to 466 s each on 8 vCPUs (AMD EPYC).", "r²SCAN relaxation, 16 runs (150 to 151 atoms): 145 to 700 s each on 16 vCPUs (AMD EPYC, Intel Xeon).", "PBEsol single point, with a search for lower electronic states, in the DFT code (150 atoms): 927 s on 16 vCPUs (Intel Xeon).", "PBEsol single point, with a search for lower electronic states, in the DFT code, 2 runs (150 atoms): 21 to 34 s each on one H200.", "RPBE single point, with a search for lower electronic states, in the DFT code (150 atoms): 455 s on 16 vCPUs (AMD EPYC).", "RPBE single point, with a search for lower electronic states, in the DFT code, 2 runs (150 atoms): 21 to 28 s each on one H200.", "r²SCAN relaxation (150 atoms): 16 s on one H200.", "PBEsol single point, with a search for lower electronic states, in the DFT code, 2 runs (150 to 151 atoms): 31 to 40 s each on one H100.", "RPBE single point, with a search for lower electronic states, in the DFT code, 2 runs (150 to 151 atoms): 31 s each on one H100."]}